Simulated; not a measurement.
{"formula": "Ba2Bi2O7", "space_group": "Imma", "property": "surface energy and band edges", "of": {"face": "(0 0 1)", "termination": "half a plane of O, with half a plane of Ba2Bi2 at 1.76 Å, 4 O at 2.31 Å, O at 2.97 Å, half a plane of O at 3.51 Å and Ba2Bi2 at 3.80 Å beneath it as cut"}, "method": {"name": "r²SCAN on a slab", "program": "dft"}, "notes": ["The cut isn't flat, but goes round some atoms.", "The cut breaks 24.9 Ba–O (2.54 to 3.02 Å) and 4.5 Bi–O (2.17 Å) bonds per nm², for the two new faces together.", "The slab is bare and stoichiometric. A learned potential (PET-OMat) chose its cut and starting positions, from which r²SCAN relaxed it, with its middle held.", "The values leave out spin–orbit coupling."], "structure": {"cell": {"a": 8.011, "b": 11.038, "c": 8.175}, "sites": [["Ba", "4a", 0, 0, 0], ["Ba", "4c", 0.25, 0.25, 0.25], ["Bi", "4b", 0, 0, 0.5], ["Bi", "4d", 0.25, 0.25, 0.75], ["O", "4e", 0, 0.25, 0.8512], ["O", "8h", 0, 0.0915, 0.2851], ["O", "16j", 0.204, 0.1192, 0.5673]], "relaxed_in": "r²SCAN", "starting_structure": "a guess, made by putting other elements into another crystal's structure, and relaxing or resizing it with learned potentials", "slab": {"atoms": 110, "thickness_A": 20.4, "surface_cell": {"a": 8.01, "b": 11.04, "gamma": 90.0}}}, "values": {"surface_energy_J_per_m2": null, "ionisation_energy_eV": null, "electron_affinity_eV": null}, "ground_state": {"method": "r²SCAN", "program": "dft", "energy_above_hull_meV_per_atom": 0, "magnetic_order": "none"}, "notes_on_the_results": {"notes": ["More than 3.5 Å below the face, neighbouring atoms move 0.5 Å against each other as the slab relaxes, so it may no longer be a piece of this crystal. Relaxing forms new O–O bonds of 1.34 Å, as in O₂ or its anion, but the run has none of the spin that those have. So its figures are unreliable, and none is given as a value.", "The remaining notes are on the crystal's structure and ground state.", "At its size, the gap in r²SCAN is typically 20 to 40% too narrow, by our tests, and can be under half the real one."], "on_the_method": {"known_error": "None applies, since it gives no value."}}, "run_times": {"this_property": ["The learned potential PET-OMat, first guess at the structure, which DFT may not use (22 atoms): 13 s on 4 vCPUs (Intel Xeon).", "The learned potential PET-OMat, screening and relaxations of candidate slabs, 5 runs (at most 128 atoms): from 92 s (1 face) to 9.1 min (12 faces) on 16 vCPUs, summing to 18 min.", "r²SCAN single point, 25 runs: from 32 s (44 atoms, 48 k-points) to 12 min (132 atoms, 28 k-points, cell with vacuum) on 16 vCPUs (AMD EPYC), summing to 84 min.", "r²SCAN single point, 5 runs (22 atoms): from 31 s (96 k-points) to 46 s (108 k-points) on 4 vCPUs (AMD EPYC), summing to 3.1 min.", "r²SCAN relaxation in a fixed cell, 3 runs (cell with vacuum): from 66 s (66 atoms, 6 k-points, 7 steps) to 8.5 min (110 atoms, 20 k-points, 9 steps) on 16 vCPUs, summing to 13 min.", "r²SCAN single point with band energies (110 atoms, 35 k-points, bands at 14 k-points, cell with vacuum): 6.8 min on 16 vCPUs (AMD EPYC).", "r²SCAN single point with band energies, 2 runs (22 atoms, bands at 1 k-point): 16 s (48 k-points) and 22 s (4×4×4 k-mesh) on 4 vCPUs (AMD EPYC).", "HSE06 single point with band energies (22 atoms, 48 k-points, bands at 3 k-points): 60 s on 16 vCPUs (AMD EPYC).", "Together these used 33 vCPU-hours.", "These runs were for 8 cuts of its faces together."]}}